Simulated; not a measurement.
{"property": "nucleation of a metal on a surface: a small cluster, flat against heaped", "metal": "Ta", "atoms": 6, "substrate": "bare TaC(100)", "series": ["Ta clusters on bare TaC(100), by the number of atoms", "Clusters of 6 atoms on bare TaC(100), by the metal", "Clusters of 6 Ta atoms, by the substrate"], "slab": "The slab was cut from the bulk crystal, with 4 atomic layers. The lowest 2 are held at the bulk's places. Its cell has 104 atoms. ", "method": "Plane-wave PAW DFT, with a dipole correction, a 3×3 k-mesh and 0.15 eV of Gaussian smearing, from which the energies are extrapolated to none. r²SCAN+rVV10 (cutoff 450 eV) chose the structures. RPBE (420 eV) and PBEsol (420 eV) relaxed those again wherever they give a value, with no wider search. All are on r²SCAN+rVV10's lattice. In the DFT code each final energy had a search for lower electronic states with collinear spins, which doesn't try every magnetic order. There is no spin–orbit, zero-point or thermal term, and no vibrations were calculated. The free atom is in each method's lowest state, which needn't be the real atom's.", "search": "The learned potentials PET-MAD-S v1.6.0 and PET-OMat-S v1.0.0 (with D3) and a third one relaxed 530 random, grown and altered starts, and any that split or came within 4.3 Å of its periodic image was dropped. r²SCAN+rVV10 at 450 eV on a 2×2 k-mesh shifted off Γ began to relax 21 of their low structures, and went on with 5, of which 3 had the full settings. A potential also chose some of the relaxations' steps, but every structure here ends on DFT's own forces (at most 0.06 eV/Å, or 0.08 in the other relaxed methods).", "definitions": "A cluster is heaped if an atom sits on top of others, or stands over 1.2 Å above one and clearly further from the slab, so an upright one counts. Any other is called flat, and can be tilted, puckered or even three-dimensional. Either may be a saddle. One under which a bond of the slab has parted counts apart, as reacted. Reactions, alloying and defects weren't searched for. But for their difference, the energies are of the lower of flat and heaped, and a positive binding is a gain.", "known_errors": "This method missed our own marks against measurements. In r²SCAN+rVV10, dimers' binding on metals had a median error of 47% (0.09 eV; always guessing the measured median gives 34%), too strong in 6 of 14, with the right sign in 10 of 11 changes over 0.1 eV. Lone atoms' binding, nearly all on metals, had a median error of 26% (0.53 eV; always guessing the measured median gives 15%), too strong in 21 of 26, with the right sign in 48 of 62 changes over 0.1 eV. Whether the flat cluster of six is the lower gave the observed wetting in 50 of 59 pairs, and wrongly said 'wets' in 9 and 'does not wet' in 0, while guessing that metals alone are wetted gets 50. No nitride, silica or passivated face was among these. A search of twice the effort from another seed, on 25 random pairs of this sort, ended over 0.1 eV lower for 8 of 129 structures and as much higher for 1 (by at most 1.2 eV, or 11% of that one's binding against free atoms). It found 6 forms that the first hadn't, and missed 3. With a denser mesh (and a metal one layer thicker) or a wider sheet, the binding per atom of 12 clusters of four against free atoms moved by at most 0.09 eV (2%). Heaped less flat moved by at most 0.11 eV (10% of its mean size), but for one case whose new search missed the lowest heap, by 2.0 eV.", "doubts": ["Some of these results are doubtful; see the notes after them."], "energies_eV": {"heaped less flat, for the whole cluster (positive if flat is lower)": {"r²SCAN+rVV10": 1.25, "RPBE": 1.13, "PBEsol": 1.38}, "binding per atom, against lone adatoms": {"r²SCAN+rVV10": 1.86, "RPBE": 1.8, "PBEsol": 1.97}, "binding of the last atom, against a lone adatom": {"r²SCAN+rVV10": 2.77, "RPBE": 2.56, "PBEsol": 2.92}, "energy per atom over the bulk metal": {"r²SCAN+rVV10": 1.22, "RPBE": 1.19, "PBEsol": 1.18}, "binding per atom, against free atoms": {"r²SCAN+rVV10": 7.09, "RPBE": 6.29, "PBEsol": 7.75}, "binding against two clusters, of 4 and 2 atoms": {"r²SCAN+rVV10": 2.34, "RPBE": 2.02, "PBEsol": 2.14}, "binding against two clusters, of 3 and 3 atoms": {"r²SCAN+rVV10": 4.08, "RPBE": 3.67, "PBEsol": 3.94}}, "agreement_on_the_sign": {"heaped less flat, for the whole cluster (positive if flat is lower)": "all 3 methods agree", "binding per atom, against lone adatoms": "all 3 methods agree"}, "structures_in_r²SCAN+rVV10": {"surface_cell_ang": [[11.35, 0.0], [0.0, 11.35]], "flat": {"shape": "planar", "raised_atoms": 0, "distances_between_neighbours_ang": [2.6, 2.61, 2.69, 2.8, 2.81, 2.82, 2.82, 3.37, 3.38], "each_atom's_nearest_in_the_slab_ang": ["C 2.09", "C 2.16", "C 2.03", "C 2.03", "C 2.17", "C 2.08"], "heights_over_the_clean_slab's_highest_atom_but_H_ang": [1.97, 2.07, 1.94, 1.94, 2.08, 1.96], "largest_move_of_a_slab_atom_but_H_ang": 0.13, "bader_charge_e": 1.86, "atoms'_Hirshfeld_moments_muB": [-0.1, 0.2, 0.6, 0.5, 0.5, 0.5], "moment_of_the_cell_muB": 2.4, "work_function_eV": 3.76, "binding_within_the_cluster_lifted_off_and_frozen_eV": 19.29, "binding_of_that_frozen_cluster_to_the_slab_eV": 23.23, "distance_to_its_periodic_image_ang": 4.7, "atoms_from_its_middle_ang": ["Ta 0.90 1.00 -0.03", "Ta -1.58 2.31 0.08", "Ta -3.35 0.40 -0.05", "Ta 3.36 -0.40 -0.05", "Ta 1.57 -2.30 0.08", "Ta -0.90 -1.00 -0.03"], "nearest_slab_atoms_ang": ["C 3.50 -0.42 -2.08", "C -3.50 0.42 -2.08", "C -0.90 -1.32 -2.09", "C 0.91 1.32 -2.09", "C -1.72 3.05 -1.94", "C 1.72 -3.06 -1.94", "Ta 1.31 -0.88 -2.14", "Ta -1.30 0.87 -2.14", "Ta 3.11 1.84 -2.10", "Ta -3.11 -1.85 -2.10", "Ta -3.97 2.67 -2.07", "Ta 3.98 -2.67 -2.07", "Ta -5.67 0.00 -2.07", "Ta -0.48 -3.57 -2.08", "Ta 0.48 3.56 -2.08"]}, "heaped": {"shape": "three-dimensional", "raised_atoms": 1, "distances_between_neighbours_ang": [2.5, 2.51, 2.52, 2.62, 2.75, 3.08, 3.2, 3.21, 3.35], "each_atom's_nearest_in_the_slab_ang": ["C 2.05", "C 2.05", "C 2.03", "C 2.03", "Ta 3.12", "C 2.00"], "heights_over_the_clean_slab's_highest_atom_but_H_ang": [1.98, 1.97, 1.97, 1.96, 3.1, 1.93], "largest_move_of_a_slab_atom_but_H_ang": 0.17, "bader_charge_e": 1.77, "atoms'_Hirshfeld_moments_muB": [0.0, 0.4, 0.1, 0.1, 0.1, 0.6], "moment_of_the_cell_muB": 1.3, "work_function_eV": 3.54, "binding_within_the_cluster_lifted_off_and_frozen_eV": 18.65, "binding_of_that_frozen_cluster_to_the_slab_eV": 22.62, "distance_to_its_periodic_image_ang": 4.4, "atoms_from_its_middle_ang": ["Ta -1.99 0.37 -0.17", "Ta 0.46 -1.51 -0.18", "Ta 2.40 1.21 -0.18", "Ta -0.23 3.04 -0.19", "Ta 0.19 0.83 0.95", "Ta -0.82 -3.95 -0.22"], "nearest_slab_atoms_ang": ["C -1.10 -4.02 -2.20", "C 2.38 1.21 -2.21", "C -0.23 2.96 -2.22", "C -1.98 0.36 -2.22", "C 0.63 -1.39 -2.22", "Ta 1.17 -3.63 -2.23", "Ta -1.64 -1.87 -2.20", "Ta -0.68 5.14 -2.20", "Ta 0.20 0.80 -2.17", "Ta 2.91 -1.02 -2.22", "Ta 4.61 1.68 -2.26", "Ta -2.51 2.59 -2.24", "Ta 2.03 3.49 -2.24", "Ta -4.22 -0.10 -2.27", "Ta -3.35 -4.46 -2.29"]}}, "lone_adatom": {"binding_against_the_free_atom_eV": {"r²SCAN+rVV10": 5.23, "RPBE": 4.49, "PBEsol": 5.78}, "in_r²SCAN+rVV10": {"each_atom's_nearest_in_the_slab_ang": ["C 1.92"], "heights_over_the_clean_slab's_highest_atom_but_H_ang": [1.8], "largest_move_of_a_slab_atom_but_H_ang": 0.13, "bader_charge_e": 0.35, "atoms'_Hirshfeld_moments_muB": [0.0], "moment_of_the_cell_muB": 0.0, "work_function_eV": 3.26}}, "free_atom's_unpaired_electrons": {"r²SCAN+rVV10": 3.0, "RPBE": 3.0, "PBEsol": 3.0}, "bulk_metal_cohesive_energy_eV": {"r²SCAN+rVV10": 8.31, "RPBE": 7.48, "PBEsol": 8.93}, "clean_slab_in_r²SCAN+rVV10": {"work_function_eV": 3.57}, "other_runs": "Those of the lone adatom, the clean slab and the other references are in this pair's record of two atoms, and each smaller cluster's in its own.", "notes_on_the_results": {"doubts": ["The lone adatom is only metastable. A separate search, in another cell, found one that stretches or opens a bond of the surface, and is more strongly bound by 0.16 eV in RPBE (4% of its binding).", "With 6 Ta a learned potential gave a lower structure that came too near its periodic image, such as an endless chain, so a larger cell may hold a lower and longer shape.", "With 3 Ta a reacted structure lies lower in r²SCAN+rVV10, so the intact ones that the energies use are only metastable.", "The program questioned the state or energy of the flat cluster in r²SCAN+rVV10 (unconfirmed_state)."]}, "run_times": ["relaxations with a learned potential, and not DFT, 5 runs (110 atoms): 1 to 18 s each on one shared H100.", "search for a cluster's structures on the learned potential PET-MAD-S v1.6.0 (110 atoms): 518 s on 8 vCPUs (Intel Xeon).", "search for a cluster's structures on the learned potential PET-OMat-S v1.0.0 (110 atoms): 366 s on 8 vCPUs (AMD EPYC).", "r²SCAN+rVV10 points of a first look at a cluster, in the DFT code, 9 runs (110 atoms): 185 to 373 s each on 8 vCPUs (AMD EPYC, AMD EPYC 9755, Intel Xeon).", "r²SCAN+rVV10 points of a first look at a cluster (first steps chosen on PET-OMat-S v1.0.0, corrected to them), in the DFT code, 7 runs (110 atoms): 212 to 592 s each on 8 vCPUs (AMD EPYC, AMD EPYC 9755, Intel Xeon).", "r²SCAN+rVV10 points of a first look at a cluster (first steps chosen on PET-MAD-S v1.6.0, corrected to them), in the DFT code, 5 runs (110 atoms): 224 to 364 s each on 8 vCPUs (AMD EPYC, Intel Xeon).", "r²SCAN+rVV10 points that relax a cluster (first steps chosen on PET-MAD-S v1.6.0, corrected to them), in the DFT code, 2 runs (110 atoms): 290 to 322 s each on 8 vCPUs (AMD EPYC 9755, Intel Xeon).", "r²SCAN+rVV10 points that relax a cluster, with the search for lower states (first steps chosen on PET-MAD-S v1.6.0, corrected to them), in the DFT code (110 atoms): 5,733 s on 32 vCPUs (AMD EPYC).", "r²SCAN+rVV10 points that relax a cluster, with the search for lower states, in the DFT code, 2 runs (110 atoms): 3,587 to 4,012 s each on 32 vCPUs (AMD EPYC, Intel Xeon).", "RPBE points that relax a cluster, with the search for lower states (first steps chosen on PET-MAD-S v1.6.0, corrected to them), in the DFT code (110 atoms): 1,371 s on 32 vCPUs (AMD EPYC).", "PBEsol points that relax a cluster, with the search for lower states (first steps chosen on PET-MAD-S v1.6.0, corrected to them), in the DFT code (110 atoms): 674 s on 32 vCPUs (Intel Xeon).", "r²SCAN+rVV10 single points of a cluster lifted off its slab, with the search for lower states, in the DFT code, 2 runs (6 atoms): 764 to 1,139 s each on 8 vCPUs (AMD EPYC 9755).", "RPBE points that relax a cluster, with the search for lower states, in the DFT code (110 atoms): 2,348 s on 32 vCPUs (Intel Xeon).", "PBEsol points that relax a cluster, with the search for lower states, in the DFT code (110 atoms): 1,122 s on 32 vCPUs (AMD EPYC)."]}